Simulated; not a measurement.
{"film": "amorphous Ga₂O₃", "defect": "one Cl in place of an O", "series": "Cl atoms in place of O in amorphous Ga₂O₃, from site to site", "method": "Plane-wave PAW DFT in our DFT code, at the one k-point (¼, ¼, ¼) and at the film's own fixed lattice. r²SCAN found the structures, with the middle of a smooth cutoff at 330 eV in the searches and then at 540 eV. HSE06, DD-PBE0 and HISS are single points at those structures, at 510 eV. DD-PBE0 has 1/ε∞ = 0.307 of exact exchange, by the film's calculated ε∞, and HISS is a double range-separated hybrid. An even number of electrons was relaxed without spin, and then tested for a lower magnetic state in r²SCAN, but not in the hybrids. \"HSE06, relaxed\" is no single point, but has each structure converged again in HSE06. At each charge DFT relaxed starting structures about the site. Where a first round of those gave a form of the wanted sort, with an even number of electrons, a learned potential proposed more. The lowest form of that sort was taken, which needn't be the lowest in the cell. Where hops were searched, it then settled, step by step, into any lower minimum that it reaches with its charge kept, either over less than 0.2 eV or, if that minimum is no hop away, by a way no higher than its lowest hop. The film wasn't annealed about it. At +1 it's the ion Cl⁻ at the chosen O's site, or within 2.5 Å of it. At −1, r²SCAN searched for a form that traps two further electrons on metals, of which one lies within 4.2 Å of that site or of the ion. Where there is none, or the level (+1/−1) lies over the conduction edge, it's a shallow donor as far as this search shows, and any such trap is at most metastable. Its starts had the ion at or beside its site, so that form and level are for an ion that has had no time to diffuse away. Parting into a neutral vacancy and a distant ion is often lower, and is estimated apart, where both were calculated. That adds the vacancy's formation energy to that of the added ion that is its cell's lowest in r²SCAN, with no interaction or barrier. Charge 0 wasn't searched, since all three traps of one electron that we tested gave it to the band in a larger cell. A hop moves the defect by over 1.5 Å, or changes which anions are bonded to each other. It keeps its charge all the way, and in r²SCAN has a barrier back of at least 0.15 eV. Ways on which the charge leaves for a band weren't aimed at, and don't count. A move of under 2.5 Å counts only if the ion both loses a metal and gains one. Changing places with an O was hardly searched. A hop may only cross the void that it's in, and leaving that can take several times as much, so the lowest doesn't show how mobile it is. Its hops were aimed at places between the film's atoms. Most leave its own site vacant, though an O may move in. Those by way of a second vacancy, which may be far lower, weren't searched. A hop's barrier is r²SCAN's highest saddle over the start, with no zero-point energy or correction for images. Where it has several, those within 0.1 eV of that one were tested too, and some lower ones, as where its prefactor is large. Its rate adds the waiting time over any of them that lengthens the wait by a quarter or more in some method. An untested one may still be the slowest. A rate is along that one way, and counts no time in any minimum but the start. A hop's end may fall further. A single hop may be undone, so these aren't the activation energies of diffusion. Climbing-image nudged elastic bands (NEBs) ran towards the likeliest neighbouring minima. A saddle was sought at each hump, and any that converged was relaxed down both sides, until saddles, or NEBs with no hump, joined the two ends, or a few rounds had run. The lowest hops found are given, with each sort of end in turn. Rates are from harmonic transition-state theory with quantum modes and no thermal expansion, times Skodje and Truhlar's tunnelling factor for a parabolic barrier. A prefactor is one saddle's rate divided by exp(−barrier/kT), so it includes the zero-point energy, which the barrier leaves out. Every method's rate has r²SCAN's prefactor, in which any other mode within 15 cm⁻¹ of zero counts as 15. The modes are the whole cell's, at the lower cutoff. Structures and charges are r²SCAN's. A way that was still unjoined after a few rounds of NEBs was dropped, unless those put it under every joined hop, in which case more were run. In, Ga and Zn count as bonded to O, F or N within 2.65, 2.35 and 2.5 Å, and to Cl within 0.35 more. Two anions are bonded within 2.1 Å, or 2.3 with Cl. A metal's count of O leaves out an added O₂. Its bond to O is broken or made if it passes that length by 0.15 Å on both sides.", "film's_making": "The film is modelled by 8 cubic, periodic and stoichiometric cells of 180 atoms, with no surface and no hydrogen of their own. A learned potential cooled each from a melt, at 10 K/ps from 1,900 to 700 K, at no pressure. r²SCAN relaxed the cells to zero pressure, though a cube keeps a shear stress of about 1 GPa, and aged them: it put a vacancy (neutral, and +2) or a proton at each O, or a hydride beside each metal atom, relaxed, undid that and relaxed again, and kept any form that was over 0.04 eV lower with no O–O or metal–metal bond. A wider search can still find lower ones. A sputtered or ALD film isn't made so, and its structure may differ.", "known_errors": "At 14 sites of seven such defects in two compositions, r²SCAN's search was repeated with about twice the starts and paths. Two, of F and Cl in an O's place, found lower starts and hadn't ended. Of the others' 14 lowest barriers, eight stayed within 0.05 eV, and six fell, by 3 to 23%, so a lower hop is often missed. Converged again in cells four times as large, in r²SCAN at the lower cutoff, 13 barriers moved by 0.06 eV (root mean square; 4% of their mean), and one of them by about 20%. Another, which moves 26 atoms, didn't converge there. At the same structures, 94 r²SCAN barriers, none of them O₂'s, differed in VASP by 0.05 eV (root mean square; 4% of their mean), and the oxide ion's by 9%. Against the RPA at the same structures, 131 barriers of F, Cl, N₂ and the oxide ion differed by 8% in r²SCAN, 4% in HSE06, 5% in DD-PBE0 and 14% in HISS (root mean squares, over their mean of 1.3 eV). These defects' prefactors weren't tested, and nor was the harmonic approximation.", "lab_check": "We know of no measured barrier or rate that is surely this defect's, so these values are unchecked.", "cell": {"atoms": "Ga72 O108", "side_Å": 12.95, "film's_density_g/cm³": 5.26}, "site": "cell 1, site 108 (Ga3), an O that was chosen at random, apart from its cell's others", "charges": [{"charge": "+1", "start": {"it_is": "a chloride ion", "its_anions": [{"atom": "Cl", "its_metals_(and_how_many_O_each_has)": "Ga at 2.33 Å (4 O), Ga at 2.41 Å (4 O), Ga at 2.51 Å (4 O)", "Bader_charge_e": -0.64}]}, "search": "36 relaxations at neighbouring places, 9 NEBs and 8 saddles, some of which may be the same", "hops": [{"hop": "Cl moves to another place", "its_move_Å": 3.93, "its_metals": {"kept": "none", "lost": "Ga3", "gained": "Ga"}, "from_its_site_at_the_start_and_the_end_Å": [0.4, 3.7], "an_O_ends_within_1_Å_of_where_it_was": false, "saddles_on_the_way": 1, "film's_change": {"furthest_move": "Cl by 3.93 Å", "move_over_0.5_Å": "1 Cl, 3 O and 1 Ga", "bonds_broken": "2 Ga–O", "bonds_made": "3 Ga–O"}, "saddle": {"its_unstable_mode_moves_most": "Cl", "its_anions": [{"atom": "Cl", "its_metals_(and_how_many_O_each_has)": "Ga at 2.32 Å (4 O), Ga at 2.40 Å (4 O)", "Bader_charge_e": -0.62}], "atoms_within_3.5_Å_of_the_moving_Cl_xyz": "Cl 0.00 0.00 0.00; Ga -0.74 -1.48 -1.63; Ga 2.27 0.57 0.53; O -2.12 -1.55 -0.27; O 2.21 0.94 -1.34; O 1.43 1.16 2.19; O -1.46 -0.20 2.58; Ga -1.91 -1.73 1.59; O 0.57 -0.82 -2.86; Ga 0.42 -0.12 3.12; O 0.75 -1.87 2.49; O 2.96 -1.14 0.67; Ga 2.35 -0.46 -2.52", "imaginary_wavenumber_cm⁻¹": 71}, "end": {"it_is": "a chloride ion", "its_anions": [{"atom": "Cl", "its_metals_(and_how_many_O_each_has)": "Ga at 2.24 Å (4 O)", "Bader_charge_e": -0.63}]}, "end_over_the_start_eV": {"r²SCAN": 0.74, "HSE06": 0.71, "DD-PBE0": 0.82, "HISS": 1.01, "HSE06, relaxed": 0.71}, "barrier_eV": {"r²SCAN": 1.38, "HSE06": 1.37, "DD-PBE0": 1.43, "HISS": 1.53, "HSE06, relaxed": 1.36}, "barrier's_range_across_methods": {"eV": 0.17, "percent_of_their_mean": 12}, "zero-point_change_eV": -0.03, "rates": {"100 °C": {"prefactor_THz": 36.0, "log10_of_the_rate_per_second": {"r²SCAN": -5.1, "HSE06": -5.0, "DD-PBE0": -5.7, "HISS": -7.1, "HSE06, relaxed": -4.8}, "range_in_decades": 2.3}, "250 °C": {"prefactor_THz": 33.0, "log10_of_the_rate_per_second": {"r²SCAN": 0.2, "HSE06": 0.3, "DD-PBE0": -0.2, "HISS": -1.2, "HSE06, relaxed": 0.4}, "range_in_decades": 1.6}, "400 °C": {"prefactor_THz": 31.0, "log10_of_the_rate_per_second": {"r²SCAN": 3.1, "HSE06": 3.2, "DD-PBE0": 2.8, "HISS": 2.1, "HSE06, relaxed": 3.3}, "range_in_decades": 1.3}}}], "barriers_of_the_other_hops_that_were_found,_in_r²SCAN_at_the_lower_cutoff_eV": [2.93, 3.18], "notes": ["While its hops were searched, it settled 0.19 eV under the first search's lowest form, in r²SCAN, and they start from there.", "r²SCAN's search also met a minimum 0.47 eV under the start, with the defect 2.8 Å away and 8 of the atoms moved by over 0.5 Å."]}], "note_on_the_runs": "A run of rough relaxations has up to four, with the time of all and the steps of the longest.", "run_times": ["rough r²SCAN relaxations of a search, in our DFT code, 10 runs (180 atoms): 369 to 2,016 s each on 4 vCPUs (AMD EPYC, AMD EPYC 9755, Intel Xeon).", "rough r²SCAN bands, with their saddles and descents, in our DFT code, 9 runs (180 atoms): 554 to 6,150 s each on 4 vCPUs (AMD EPYC, Intel Xeon).", "r²SCAN saddle search and single point, in our DFT code (180 atoms): 306 s on 8 vCPUs (AMD EPYC 9755).", "single points in HSE06, DD-PBE0, HISS, with the search for lower states, in our DFT code, 2 runs (180 atoms): 39 to 42 s each on one H100.", "HSE06 saddle search and single point, in our DFT code (180 atoms): 30 s on one H100.", "r²SCAN relaxation and single point, in our DFT code (180 atoms): 483 s on 8 vCPUs (AMD EPYC 9755).", "HSE06 relaxation and single point, in our DFT code (180 atoms): 21 s on one H100.", "the whole cell's rough r²SCAN force constants, by finite differences, in our DFT code, 2 runs (180 atoms): 202 to 233 s each on one H100."]}